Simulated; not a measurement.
{"formula": "Fr2NaCdF6", "space_group": "Fm-3m", "property": "band gap", "method": {"name": "HSE06, without phonons or spin–orbit coupling", "program": "The DFT code, with its own PAW data", "known_error": "We have no test on such magnets, and in our tests on 44 magnetic insulators of 3d metals HSE06 missed the measured gap by 0.7 eV on average."}, "notes": ["HSE06 with spin–orbit coupling isn't set up here for magnets.", "Spin–orbit coupling, which is left out, may change this gap.", "The remaining notes are on the crystal's structure and ground state.", "Nearly all the compounds of Fr from which the hull is built are copies of like elements' compounds, so a missing competing phase is likelier than usual.", "Without a U, r²SCAN can turn an insulating oxide or halide with moments into a metal.", "r²SCAN can give a metal moments that are too large, or that the real one lacks, and can choose the wrong order."], "caution": "The crystal's structure or ground state is in some doubt; see the notes after the results.", "values": {"band_gap_eV": 0.49, "gap_type": null, "least_direct_gap_eV": null, "band_gap_with_spin_orbit_eV": null, "sizes_of_the_largest_moments_within_atomic_spheres_μB": {"Cd": 0.2, "F": 0.14}}, "structure": {"cell": {"a": 9.04}, "sites": [["Fr", "8c", 0.25, 0.25, 0.25], ["Na", "4a", 0, 0, 0], ["Cd", "4b", 0.5, 0.5, 0.5], ["F", "24e", 0.2613, 0, 0]], "relaxed_in": "r²SCAN", "starting_structure": "a guess, made by putting other elements into another crystal's structure, with its cell estimated from like compounds, by learned potentials and a fit to DFT's volumes"}, "ground_state": {"method": "r²SCAN", "program": "dft", "energy_above_hull_meV_per_atom": 9, "band_gap_eV": 0.0, "band_gap_with_spin_orbit_eV": 0.0, "magnetic_order": "ferromagnetic"}, "notes_on_the_results": {"notes": ["By itself the majority spin has a gap of 7.71 eV, and the minority spin one of 0.49.", "The band edges were sought over the whole zone, but the least direct gap wasn't.", "HSE06's state is the lowest that the DFT code found in a search among other orbitals, spin states and valences, in the ground state's cell and magnetic order.", "It lies 9.3 meV per atom below the state that HSE06 reaches without a search, which has no gap.", "Its orbitals appear to be complex ones, which carry currents even without spin–orbit coupling, since the DFT code gave up the symmetry between k and −k for them.", "Exact exchange can favour those in a structure that is held symmetric, whereas a distortion might favour real orbitals, with another gap.", "The search can miss a lower state, and doesn't try orders of the charges or orbitals that need a larger cell.", "The gap is from a k-mesh of 125 points, and changes by under 1% on one of 343.", "The remaining notes are on the crystal's structure and ground state.", "The Cd ions lie on a symmetry axis and, by a rough count from the net moment, may have their d level partly filled. Uniform strains that split it led to no clearly lower state, but no run started from a Jahn–Teller distortion that alternates from ion to ion. So r²SCAN could have missed a gap that needs such a distortion, or an order of the orbitals or charges."]}, "run_times": {"this_property": ["HSE06 single point (10 atoms, 5×5×5 k-mesh, spin-polarised): 56 s on 16 vCPUs (Intel Xeon).", "HSE06 search for a lower state of the electrons (10 atoms, 5×5×5 k-mesh, spin-polarised): 30 min on 16 vCPUs (Intel Xeon).", "HSE06 single point with a search for the band edges (10 atoms, 5×5×5 k-mesh, spin-polarised): 7.2 min on 16 vCPUs (Intel Xeon).", "HSE06 single point with a search for the band edges, on a denser k-mesh (10 atoms, 7×7×7 k-mesh, spin-polarised): 9.6 min on 16 vCPUs (Intel Xeon).", "Together these used 13 vCPU-hours."]}}